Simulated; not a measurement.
{"material": "Pa-3 PdAs₂(110) on I4₁/amd CaCrO₄(101)", "family": "metals on semiconductors and insulators", "design": {"substrate": "CaCrO4", "film": "PdAs2", "fit": 1}, "method": "One abrupt interface between two stoichiometric slabs in vacuum, at 0 K, with the film strained to the substrate. Indices are on the axes of each space group's standard setting. Each crystal was relaxed beforehand in r²SCAN+rVV10 in VASP. The learned potential PET-MAD ranked its faces and endings, and with D3 chose the arrangement, and but for magnetic metals and some other magnets set the film's thinning and inner displacements and each slab's far face, which DFT holds as they are. r²SCAN+rVV10 in our DFT code (PAW, 480 eV, dipole correction) relaxed up to 6 Å on each side of the interface, and the same atoms of each slab alone, for up to three pairs of endings. The values are those of the pair with the highest work of separation less the cost of its two cuts, which is the potential's less what the bare slabs gain in DFT. Band edges are those of the unstrained bulk crystals in HSE06, plus any spin–orbit shift from r²SCAN in VASP, lined up by the atoms' potentials in each slab's middle, and followed to the interface along any field there.", "check_against_measurements": {"summary": "The barriers were compared with published measurements on 249 pairs, whatever face was measured and with a pair's two barriers related by its measured gap, and were 0.45 eV off for electrons and 0.53 for holes (root mean square), with the largest misses on wide gaps. Their differences between two substrates under one metal beat predicting none, though for electrons only narrowly without the gaps of over 5 eV, but those between two metals on one substrate didn't: they were 0.44 eV off against 0.38, though 70% of those measured at 0.2 eV or more had the right sign. The works were compared with those of 62 pairs, mostly from liquid drops on ceramics or glass and then raised by 28% (the median by which the solid metals' calculated surface energies exceed their liquids' measured surface tensions), and were 0.76 J/m² too high on average, most of all on nitrides, SiC and diamond, and their differences were worse than predicting none (1.04 against 0.54 J/m²). The dipole is unchecked. Where two metals' barriers were calculated to differ by 0.65 eV or more, the measured difference was typically a third of that, so a ranking of metals is the calculation's, and may not hold in real contacts. The 25 electron barriers that were calculated at 0.6 eV or less, with 1.5 eV or more for holes, were 0.5 eV too low on average. About a fifth of the library was added after this comparison: most of its magnets, ordered alloys and semimetals, every crystal of over 24 atoms, and those with Pr, Nd or a noble gas. Eleven electron barriers with those metals, seven of them Cr's, were then 0.77 eV off, or 0.43 without Cr on BN, which was 2.2 eV too low. Three more were stopped unfinished.", "properties": {"electron barrier": {"bar": "missed, with an error in a change of substrate of 0.63 eV, against a bar of 0.40 and 1.31 for predicting no change", "least_change_taken_as_resolved": "0.65 eV"}, "hole barrier": {"bar": "missed, with an error in a change of substrate of 0.80 eV, against a bar of 0.40 and 1.71 for predicting no change", "least_change_taken_as_resolved": "0.8 eV"}}, "failed": {"a barrier's change between two metals on one substrate": "an error of 0.44 eV, against a bar of 0.40 and 0.38 for predicting no change", "work of separation": "an error in a change of 1.04 J/m², against a bar of 0.45 and 0.54 for predicting no change"}}, "known_limit": "Against measurements of liquid metals on crystals with a gap, this method's works of separation did worse than predicting no change. They are those of ideal, clean faces, and can be many times the measured ones, above all on diamond, SiC and nitrides. Our DFT code often warns that a k-mesh, which is shifted off Γ, lacks the crystal's symmetry. For 107 bulk crystals with that warning, the HSE06 gaps were within 0.1 eV of VASP's. Its effect on the slabs is untested.", "warnings": ["Nothing tests how far the two crystals would react in time, or whether this interface could be grown. Other faces, endings or oxygen contents can give very different values."], "substrate": {"formula": "CaCrO4", "space_group": "I4_1/amd", "lattice_lengths_A": [7.217, 7.217, 6.256], "face": "(101)", "cells_in_the_ending": 1, "outer_planes_before_relaxing": "Ca, O₂ at 0.4 Å, O at 0.7 Å, CrO at 1.1 Å", "on_the_relaxed_bare_face": "each element's outermost atom lies at a depth of 0.0 Å for O, 0.0 Å for Ca and 0.7 Å for Cr", "hse06_gap_eV": 3.56, "r2scan_rvv10_gap_without_spin_orbit_coupling_eV": 2.47, "spin_orbit_coupling_included": false, "bare_ionisation_energy_eV": 6.81, "bare_electron_affinity_eV": 3.25}, "film": {"formula": "PdAs2", "space_group": "Pa-3", "lattice_lengths_A": [6.01, 6.01, 6.01], "face": "(110)", "cells_in_the_ending": 1, "outer_planes_before_relaxing": "As, Pd₂As₂ at 1.0 Å, As₂ at 2.1 Å (the cut goes through a plane of As₂, and leaves it partly filled, with As)", "on_the_relaxed_bare_face": "each element's outermost atom lies at a depth of 0.0 Å for As and 1.1 Å for Pd", "note": "The lattice lengths are the unstrained crystal's, and the bare levels the strained film's.", "bare_work_function_eV": 4.79}, "fit": "2 cells of PdAs₂(110) on 3 of CaCrO₄(101), with [001] along [1-1-1], in 103.4 Å² and 216 atoms; the film is strained by +4.0% and −2.7% in the plane and −0.5% along its normal", "values": {"electron_barrier_eV": 0.49, "hole_barrier_eV": 3.07, "work_of_separation_J_per_m2": 0.42, "shortest_distance_across_A": 2.34, "interface_dipole_eV": 1.05}, "standard_errors": {}, "definitions": {"electron_barrier_eV": "The substrate's conduction edge less the Fermi level.", "hole_barrier_eV": "The Fermi level less the substrate's valence edge.", "work_of_separation_J_per_m2": "The energy to part the interface into two relaxed slabs, with the film still strained.", "shortest_distance_across_A": "The shortest distance between an atom of the substrate and one of the film.", "interface_dipole_eV": "How far joining raises the film's levels against the substrate's, from where a common vacuum level puts them."}, "search": ["the learned potential PET-MAD, with D3's dispersion, relaxed 32 placings of 2 pairs of endings, and has a work of separation of 0.59 J/m² for this one", "CaCrO₄ ends, before relaxing and in one cell of its face, in Ca, O₂ at 0.4 Å, O at 0.7 Å, CrO at 1.1 Å", "PdAs₂ ends, before relaxing and in one cell of its face, in As, Pd₂As₂ at 1.0 Å, As₂ at 2.1 Å (the cut goes through a plane of As₂, and leaves it partly filled, with As)"], "other_endings": ["in the same DFT with CaCrO₄ ending in O, CrO at 1.7 Å, O₂ at 2.4 Å, Ca at 2.8 Å, which ranks 0.05 J/m² behind: electron barrier 0.25 eV, hole barrier 3.31 eV, dipole −1.63 eV and work of separation 0.43 J/m², with a bare ionisation energy of 9.73 eV for CaCrO₄ and As–O nearest across (its joined cell's furthest atom, of As, moved 0.95 Å; less sure, for charge in r²SCAN's own bands)"], "bonding": "shortest distance across 2.34 Å (Pd–O, the film's atom first); contacts within 1.17 times their covalent radii and 0.7 Å of both atoms' shortest: Pd–O 1.9 per nm² at 2.34–2.40 Å, As–Ca 4.8 per nm² at 2.98–3.44 Å", "structure": {"cell_A": [[5.986, 0.0, 0.0], [-1.082, 17.275, 0.0], [0.0, 0.0, 44.8]], "symbols": "Ca O O O O Cr Cr O O O O Ca Ca O O O O Cr Cr O O O O Ca Ca O O O O Cr Cr O O O O Ca Ca O O O O Cr Cr O O O O Ca Ca O O O O Cr Cr O O O O Ca Ca O O O O Cr Cr O O O O Ca Ca O O O O Cr Cr O O O O Ca Ca O O O O Cr Cr O O O O Ca Ca O O O O Cr Cr O O O O Ca Ca O O O O Cr Cr O O O O Ca Ca O O O O Cr Cr O O O O Ca Ca O O O O Cr Cr O O O O Ca As Pd Pd As As As As Pd Pd As As As As Pd Pd As As As As Pd Pd As As As As Pd Pd As As As As Pd Pd As As As As Pd Pd As As As As Pd Pd As As As As Pd Pd As As As As Pd Pd As As As As Pd Pd As As As As Pd Pd As As As", "substrate_atoms": 144, "positions_from_the_learned_potential_A": [[0.83, 0.63, 6.92], [5.14, 2.22, 6.89], [3.52, 4.34, 6.89], [0.61, 5.0, 7.41], [2.55, 1.91, 7.56], [3.87, 2.92, 7.62], [0.82, 5.15, 9.0], [0.51, 0.39, 9.14], [4.13, 3.13, 9.24], [3.86, 0.03, 9.73], [1.08, 3.7, 9.72], [2.23, 1.68, 10.11], [5.16, 3.9, 11.29], [3.5, 5.53, 11.72], [0.29, 1.86, 11.72], [3.28, 2.48, 12.04], [0.87, 5.18, 12.39], [0.55, 0.42, 12.48], [3.55, 2.68, 13.66], [4.86, 3.67, 13.76], [0.81, 0.62, 14.1], [2.23, 3.33, 14.42], [3.81, 1.24, 14.42], [0.55, 4.94, 14.84], [1.91, 1.44, 16.03], [0.24, 3.06, 16.44], [4.64, 5.15, 16.44], [0.01, 0.01, 16.77], [3.59, 2.71, 17.11], [4.9, 3.71, 17.21], [0.28, 0.21, 18.39], [1.59, 1.2, 18.48], [5.17, 3.9, 18.83], [4.95, 0.86, 19.15], [2.17, 4.52, 19.15], [3.26, 2.47, 19.55], [0.28, 4.73, 20.72], [2.94, 0.6, 21.15], [1.33, 2.65, 21.08], [4.08, 3.19, 22.09], [0.3, 0.24, 21.76], [1.62, 1.24, 21.86], [4.73, 3.48, 23.54], [0.15, 4.28, 23.2], [1.82, 1.45, 23.45], [3.79, 4.47, 24.48], [5.03, 2.07, 24.41], [-1.08, 17.2, 24.0], [2.47, 6.39, 6.92], [0.79, 7.97, 6.89], [5.15, 10.09, 6.89], [2.25, 10.76, 7.41], [4.18, 7.67, 7.56], [-0.48, 8.68, 7.62], [2.46, 10.91, 9.0], [2.15, 6.14, 9.14], [-0.23, 8.89, 9.24], [5.49, 5.79, 9.73], [2.71, 9.46, 9.72], [3.86, 7.44, 10.11], [0.81, 9.66, 11.29], [5.14, 11.29, 11.72], [1.93, 7.62, 11.72], [4.92, 8.24, 12.04], [2.51, 10.94, 12.39], [2.19, 6.18, 12.48], [5.18, 8.44, 13.66], [0.51, 9.43, 13.76], [2.45, 6.37, 14.1], [3.86, 9.08, 14.42], [5.44, 6.99, 14.42], [2.19, 10.7, 14.84], [3.55, 7.2, 16.03], [1.87, 8.82, 16.44], [0.29, 10.91, 16.44], [1.65, 5.77, 16.77], [5.22, 8.47, 17.11], [0.55, 9.46, 17.21], [1.91, 5.97, 18.39], [3.23, 6.96, 18.48], [0.81, 9.66, 18.83], [0.59, 6.61, 19.15], [3.81, 10.28, 19.15], [4.92, 8.26, 19.53], [1.88, 10.5, 20.74], [4.68, 6.43, 21.17], [2.93, 8.41, 21.04], [-0.26, 9.19, 21.72], [2.07, 5.9, 21.68], [3.29, 7.02, 21.82], [0.16, 9.19, 23.29], [1.53, 10.12, 23.35], [3.44, 7.25, 23.41], [4.98, 9.87, 24.3], [0.5, 7.68, 23.78], [1.78, 5.65, 23.91], [4.1, 12.15, 6.92], [2.42, 13.73, 6.89], [0.8, 15.85, 6.89], [3.88, 16.52, 7.41], [-0.17, 13.43, 7.56], [1.15, 14.44, 7.62], [4.09, 16.66, 9.0], [3.78, 11.9, 9.14], [1.41, 14.64, 9.24], [1.14, 11.55, 9.73], [4.35, 15.21, 9.72], [-0.49, 13.2, 10.11], [2.44, 15.42, 11.29], [0.79, 17.05, 11.72], [3.56, 13.38, 11.72], [0.57, 14.0, 12.04], [4.14, 16.7, 12.39], [3.82, 11.93, 12.48], [0.83, 14.2, 13.66], [2.15, 15.19, 13.76], [4.08, 12.13, 14.1], [-0.49, 14.84, 14.42], [1.09, 12.75, 14.42], [3.82, 16.46, 14.84], [-0.81, 12.96, 16.03], [3.5, 14.58, 16.44], [1.93, 16.67, 16.44], [3.28, 11.53, 16.77], [0.87, 14.23, 17.11], [2.19, 15.22, 17.21], [3.55, 11.73, 18.39], [4.86, 12.72, 18.48], [2.45, 15.42, 18.83], [2.23, 12.37, 19.15], [-0.54, 16.04, 19.15], [0.56, 13.99, 19.55], [3.52, 16.22, 20.72], [0.24, 12.1, 21.16], [4.65, 14.19, 21.2], [1.69, 14.74, 21.52], [3.59, 11.72, 21.79], [4.9, 12.73, 21.9], [1.85, 14.94, 23.13], [3.08, 16.03, 23.33], [5.13, 12.86, 23.5], [0.48, 15.53, 23.79], [2.23, 13.54, 23.89], [3.26, 11.5, 24.05], [5.49, 4.48, 37.91], [1.11, 16.47, 36.87], [1.66, 3.74, 36.91], [4.88, 15.43, 36.91], [4.39, 0.06, 37.23], [4.04, 3.5, 36.19], [1.23, 1.4, 36.16], [4.1, 14.27, 34.82], [4.93, 1.31, 35.07], [1.84, 15.26, 34.92], [0.98, 4.68, 34.8], [2.56, 1.34, 34.08], [4.65, 16.51, 33.83], [1.78, 3.43, 32.81], [0.97, 16.44, 32.85], [5.49, 2.43, 32.86], [4.05, 4.39, 32.8], [3.27, 16.39, 31.83], [0.42, 14.23, 31.71], [4.91, 1.3, 30.72], [4.1, 14.23, 30.67], [2.57, 2.31, 30.69], [1.26, 0.3, 30.73], [1.79, 14.23, 29.69], [5.43, 3.47, 29.57], [0.98, 16.41, 28.65], [1.75, 3.46, 28.57], [4.74, 15.42, 28.57], [4.36, 0.1, 28.62], [4.03, 3.37, 27.58], [1.12, 1.24, 27.41], [4.16, 14.17, 26.61], [4.77, 1.22, 26.53], [1.87, 15.09, 26.69], [0.85, 4.55, 26.49], [2.66, 0.18, 25.81], [4.95, 13.12, 37.91], [1.65, 7.83, 36.87], [1.12, 12.37, 36.91], [5.42, 6.79, 36.91], [3.84, 8.69, 37.23], [3.5, 12.13, 36.19], [0.69, 10.04, 36.16], [4.64, 5.63, 34.82], [4.39, 9.95, 35.07], [2.38, 6.63, 34.92], [0.43, 13.31, 34.8], [2.02, 9.98, 34.08], [5.19, 7.87, 33.83], [1.24, 12.06, 32.81], [1.51, 7.8, 32.85], [4.95, 11.07, 32.86], [3.51, 13.03, 32.8], [3.81, 7.75, 31.83], [0.96, 5.6, 31.71], [4.39, 9.95, 30.71], [4.64, 5.6, 30.7], [2.05, 10.97, 30.68], [0.73, 8.96, 30.75], [2.34, 5.6, 29.75], [4.91, 12.09, 29.46], [1.51, 7.76, 28.72], [1.26, 12.06, 28.5], [5.25, 6.77, 28.56], [3.81, 8.73, 28.64], [3.54, 11.91, 27.42], [0.68, 9.83, 27.42], [4.61, 5.54, 26.58], [4.38, 9.63, 26.49], [2.35, 6.48, 26.78], [0.38, 13.2, 26.37], [2.2, 8.8, 25.81]], "relaxed_positions_A": [[0.83, 0.63, 6.92], [5.14, 2.22, 6.89], [3.52, 4.34, 6.89], [0.61, 5.0, 7.41], [2.55, 1.91, 7.56], [3.87, 2.92, 7.62], [0.82, 5.15, 9.0], [0.51, 0.39, 9.14], [4.13, 3.13, 9.24], [3.86, 0.03, 9.73], [1.08, 3.7, 9.72], [2.23, 1.68, 10.11], [5.16, 3.9, 11.29], [3.5, 5.53, 11.72], [0.29, 1.86, 11.72], [3.28, 2.48, 12.04], [0.87, 5.18, 12.39], [0.55, 0.42, 12.48], [3.55, 2.68, 13.66], [4.86, 3.67, 13.76], [0.81, 0.62, 14.1], [2.23, 3.33, 14.42], [3.81, 1.24, 14.42], [0.55, 4.94, 14.84], [1.91, 1.44, 16.03], [0.24, 3.06, 16.44], [4.64, 5.15, 16.44], [0.01, 0.01, 16.77], [3.59, 2.71, 17.11], [4.9, 3.71, 17.21], [0.28, 0.21, 18.39], [1.59, 1.2, 18.48], [5.17, 3.9, 18.83], [4.95, 0.86, 19.15], [2.17, 4.52, 19.15], [3.28, 2.47, 19.59], [0.25, 4.71, 20.75], [2.92, 0.58, 21.11], [1.34, 2.67, 21.06], [4.22, 3.12, 21.88], [0.28, 0.25, 21.74], [1.61, 1.24, 21.83], [4.69, 3.43, 23.41], [0.07, 4.35, 23.2], [1.83, 1.46, 23.42], [3.59, 4.33, 24.21], [5.02, 2.06, 24.32], [-1.08, 17.23, 23.98], [2.47, 6.39, 6.92], [0.79, 7.97, 6.89], [5.15, 10.09, 6.89], [2.25, 10.76, 7.41], [4.18, 7.67, 7.56], [-0.48, 8.68, 7.62], [2.46, 10.91, 9.0], [2.15, 6.14, 9.14], [-0.23, 8.89, 9.24], [5.49, 5.79, 9.73], [2.71, 9.46, 9.72], [3.86, 7.44, 10.11], [0.81, 9.66, 11.29], [5.14, 11.29, 11.72], [1.93, 7.62, 11.72], [4.92, 8.24, 12.04], [2.51, 10.94, 12.39], [2.19, 6.18, 12.48], [5.18, 8.44, 13.66], [0.51, 9.43, 13.76], [2.45, 6.37, 14.1], [3.86, 9.08, 14.42], [5.44, 6.99, 14.42], [2.19, 10.7, 14.84], [3.55, 7.2, 16.03], [1.87, 8.82, 16.44], [0.29, 10.91, 16.44], [1.65, 5.77, 16.77], [5.22, 8.47, 17.11], [0.55, 9.46, 17.21], [1.91, 5.97, 18.39], [3.23, 6.96, 18.48], [0.81, 9.66, 18.83], [0.59, 6.61, 19.15], [3.81, 10.28, 19.15], [4.91, 8.25, 19.56], [1.86, 10.49, 20.76], [4.66, 6.41, 21.14], [2.94, 8.41, 21.06], [-0.27, 9.21, 21.65], [2.04, 5.91, 21.69], [3.28, 7.0, 21.82], [0.12, 9.27, 23.24], [1.49, 10.21, 23.28], [3.47, 7.21, 23.41], [4.93, 9.92, 24.24], [0.52, 7.78, 23.78], [1.7, 5.71, 23.92], [4.1, 12.15, 6.92], [2.42, 13.73, 6.89], [0.8, 15.85, 6.89], [3.88, 16.52, 7.41], [-0.17, 13.43, 7.56], [1.15, 14.44, 7.62], [4.09, 16.66, 9.0], [3.78, 11.9, 9.14], [1.41, 14.64, 9.24], [1.14, 11.55, 9.73], [4.35, 15.21, 9.72], [-0.49, 13.2, 10.11], [2.44, 15.42, 11.29], [0.79, 17.05, 11.72], [3.56, 13.38, 11.72], [0.57, 14.0, 12.04], [4.14, 16.7, 12.39], [3.82, 11.93, 12.48], [0.83, 14.2, 13.66], [2.15, 15.19, 13.76], [4.08, 12.13, 14.1], [-0.49, 14.84, 14.42], [1.09, 12.75, 14.42], [3.82, 16.46, 14.84], [-0.81, 12.96, 16.03], [3.5, 14.58, 16.44], [1.93, 16.67, 16.44], [3.28, 11.53, 16.77], [0.87, 14.23, 17.11], [2.19, 15.22, 17.21], [3.55, 11.73, 18.39], [4.86, 12.72, 18.48], [2.45, 15.42, 18.83], [2.23, 12.37, 19.15], [-0.54, 16.04, 19.15], [0.55, 13.99, 19.57], [3.51, 16.22, 20.74], [0.23, 12.12, 21.15], [4.64, 14.2, 21.17], [1.68, 14.76, 21.49], [3.58, 11.73, 21.77], [4.89, 12.74, 21.88], [1.85, 14.96, 23.11], [3.1, 16.04, 23.27], [5.1, 12.89, 23.48], [0.5, 15.58, 23.77], [2.21, 13.56, 23.87], [3.24, 11.53, 24.04], [5.54, 4.46, 37.94], [1.15, 16.45, 36.9], [1.7, 3.72, 36.94], [4.92, 15.41, 36.94], [4.43, 0.04, 37.26], [4.08, 3.48, 36.22], [1.27, 1.38, 36.19], [4.15, 14.25, 34.85], [4.97, 1.29, 35.1], [1.88, 15.24, 34.96], [1.02, 4.66, 34.84], [2.6, 1.32, 34.11], [4.69, 16.49, 33.86], [1.82, 3.41, 32.84], [1.01, 16.42, 32.88], [5.53, 2.41, 32.9], [4.09, 4.37, 32.83], [3.32, 16.37, 31.86], [0.47, 14.21, 31.74], [4.96, 1.29, 30.74], [4.14, 14.21, 30.71], [2.61, 2.3, 30.71], [1.31, 0.28, 30.77], [1.83, 14.21, 29.74], [5.44, 3.46, 29.56], [1.05, 16.38, 28.69], [1.78, 3.46, 28.62], [4.79, 15.42, 28.61], [4.41, 0.1, 28.65], [4.03, 3.4, 27.57], [1.19, 1.22, 27.45], [4.17, 14.17, 26.67], [4.82, 1.24, 26.56], [1.9, 15.15, 26.68], [0.9, 4.6, 26.57], [2.7, 0.24, 25.78], [5.0, 13.1, 37.94], [1.69, 7.81, 36.9], [1.16, 12.36, 36.94], [5.47, 6.77, 36.94], [3.89, 8.67, 37.26], [3.54, 12.11, 36.22], [0.73, 10.02, 36.19], [4.69, 5.61, 34.85], [4.43, 9.93, 35.1], [2.42, 6.61, 34.96], [0.48, 13.29, 34.84], [2.06, 9.96, 34.11], [5.24, 7.85, 33.86], [1.28, 12.04, 32.84], [1.55, 7.79, 32.88], [4.99, 11.05, 32.9], [3.55, 13.01, 32.83], [3.86, 7.73, 31.86], [1.01, 5.58, 31.74], [4.44, 9.93, 30.75], [4.69, 5.57, 30.74], [2.1, 10.95, 30.71], [0.79, 8.94, 30.8], [2.39, 5.59, 29.8], [4.94, 12.08, 29.48], [1.6, 7.76, 28.77], [1.29, 12.06, 28.54], [5.33, 6.8, 28.66], [3.88, 8.74, 28.68], [3.55, 11.9, 27.45], [0.78, 9.8, 27.44], [4.67, 5.59, 26.68], [4.45, 9.66, 26.52], [2.42, 6.58, 26.77], [0.42, 13.23, 26.44], [2.27, 8.85, 25.72]], "largest_force_eV_per_A": 0.073}, "run_times": ["structure search with the learned potential PET-MAD and D3 (216 atoms): 582 s on 16 vCPUs (AMD EPYC).", "r²SCAN+rVV10 potentials and edges of a bulk crystal in our DFT code (12 atoms): 6 s on 16 vCPUs (Intel Xeon).", "HSE06 band edges of a bulk crystal in our DFT code (12 atoms): 11 s on 16 vCPUs (Intel Xeon).", "r²SCAN+rVV10 relaxation of a slab in our DFT code, 5 runs (72 to 216 atoms): 215 to 4,229 s each on 16 vCPUs (AMD EPYC, Intel Xeon).", "r²SCAN+rVV10 single point of a slab in our DFT code (216 atoms): 391 s on 60 vCPUs (AMD EPYC).", "r²SCAN+rVV10 single point of a slab in our DFT code, 4 runs (72 to 216 atoms): 104 to 1,454 s each on 16 vCPUs (Intel Xeon).", "r²SCAN+rVV10 single point of a slab in our DFT code, with no result as it stopped with an error, 2 runs: 1,488 to 1,543 s each on 16 vCPUs (Intel Xeon)."]}